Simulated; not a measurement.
{"property": "nucleation of a metal on a surface: a small cluster, flat against heaped", "metal": "In", "atoms": 4, "substrate": "Mo(110), with half a layer of O in threefold hollows (2×1)", "series": ["In clusters on Mo(110), with half a layer of O in threefold hollows (2×1), by the number of atoms", "Clusters of 4 atoms on Mo(110), with half a layer of O in threefold hollows (2×1), by the metal", "Clusters of 4 In atoms, by the substrate"], "slab": "The slab was cut from the bulk crystal, with 4 atomic layers. The lowest 2 are held at the bulk's places. Its cell has 72 atoms. The pattern of O is borrowed from W(110).", "method": "Plane-wave PAW DFT, with a dipole correction, a 3×3 k-mesh and 0.15 eV of Gaussian smearing, from which the energies are extrapolated to none. r²SCAN+rVV10 (cutoff 570 eV) chose the structures. RPBE (510 eV) and PBEsol (510 eV) relaxed those again wherever they give a value, with no wider search. All are on r²SCAN+rVV10's lattice. In the DFT code each final energy had a search for lower electronic states with collinear spins, which doesn't try every magnetic order. There is no spin–orbit, zero-point or thermal term, and no vibrations were calculated. The free atom is in each method's lowest state, which needn't be the real atom's.", "search": "The learned potentials PET-MAD-S v1.6.0 and PET-OMat-S v1.0.0 (with D3) and a third one relaxed 442 random, grown and altered starts, and any that split or came within 4.3 Å of its periodic image was dropped. r²SCAN+rVV10 at 450 eV on a 2×2 k-mesh shifted off Γ began to relax 16 of their low structures, and went on with 7, of which 3 had the full settings. A potential also chose some of the relaxations' steps, but every structure here ends on DFT's own forces (at most 0.06 eV/Å, or 0.08 in the other relaxed methods).", "definitions": "A cluster is heaped if an atom sits on top of others, or stands over 1.2 Å above one and clearly further from the slab, so an upright one counts. Any other is called flat, and can be tilted, puckered or even three-dimensional. Either may be a saddle. One under which a bond of the slab has parted counts apart, as reacted. Reactions, alloying and defects weren't searched for. But for their difference, the energies are of the lower of flat and heaped, and a positive binding is a gain.", "known_errors": "This method missed our own marks against measurements. In r²SCAN+rVV10, dimers' binding on metals had a median error of 47% (0.09 eV; always guessing the measured median gives 34%), too strong in 6 of 14, with the right sign in 10 of 11 changes over 0.1 eV. Lone atoms' binding, nearly all on metals, had a median error of 26% (0.53 eV; always guessing the measured median gives 15%), too strong in 21 of 26, with the right sign in 48 of 62 changes over 0.1 eV. Whether the flat cluster of six is the lower gave the observed wetting in 50 of 59 pairs, and wrongly said 'wets' in 9 and 'does not wet' in 0, while guessing that metals alone are wetted gets 50. No nitride, silica or passivated face was among these. A search of twice the effort from another seed, on 25 random pairs of this sort, ended over 0.1 eV lower for 8 of 129 structures and as much higher for 1 (by at most 1.2 eV, or 11% of that one's binding against free atoms). It found 6 forms that the first hadn't, and missed 3. With a denser mesh (and a metal one layer thicker) or a wider sheet, the binding per atom of 12 clusters of four against free atoms moved by at most 0.09 eV (2%). Heaped less flat moved by at most 0.11 eV (10% of its mean size), but for one case whose new search missed the lowest heap, by 2.0 eV.", "energies_eV": {"heaped less flat, for the whole cluster (positive if flat is lower)": {"r²SCAN+rVV10": 0.63, "RPBE": 0.37, "PBEsol": 0.51}, "binding per atom, against lone adatoms": {"r²SCAN+rVV10": 0.09, "RPBE": -0.02, "PBEsol": 0.06}, "binding of the last atom, against a lone adatom": {"r²SCAN+rVV10": 0.02, "RPBE": -0.12, "PBEsol": -0.09}, "binding per atom, against free atoms": {"r²SCAN+rVV10": 2.83, "RPBE": 2.02, "PBEsol": 2.78}, "binding against two clusters, of 2 and 2 atoms": {"r²SCAN+rVV10": 0.01, "RPBE": -0.17, "PBEsol": -0.12}}, "agreement_on_the_sign": {"heaped less flat, for the whole cluster (positive if flat is lower)": "all 3 methods agree", "binding per atom, against lone adatoms": "too close to tell, as a value is within 0.04 eV of zero"}, "structures_in_r²SCAN+rVV10": {"surface_cell_ang": [[10.89, 0.0], [-3.63, 10.27]], "flat": {"shape": "planar", "raised_atoms": 0, "distances_between_neighbours_ang": [3.05, 3.06, 3.51], "each_atom's_nearest_in_the_slab_ang": ["O 2.57", "O 2.48", "O 2.51", "O 2.38, O 2.45"], "heights_over_the_clean_slab's_highest_atom_but_H_ang": [1.45, 1.43, 1.48, 1.69], "largest_move_of_a_slab_atom_but_H_ang": 0.15, "bader_charge_e": 1.5, "atoms'_Hirshfeld_moments_muB": [0.0, 0.0, 0.0, 0.0], "moment_of_the_cell_muB": 0.0, "work_function_eV": 4.32, "binding_within_the_cluster_lifted_off_and_frozen_eV": 3.74, "binding_of_that_frozen_cluster_to_the_slab_eV": 7.57, "distance_to_its_periodic_image_ang": 4.8, "atoms_from_its_middle_ang": ["In 1.51 -1.64 -0.07", "In 0.42 1.21 -0.08", "In -0.59 4.09 -0.03", "In -1.35 -3.66 0.18"], "nearest_slab_atoms_ang": ["O 0.20 -4.46 -1.44", "O -0.67 -1.91 -1.40", "O -1.59 0.67 -1.43", "O -2.49 3.25 -1.44", "Mo 0.68 -2.82 -2.68", "Mo -0.24 -0.26 -2.66", "Mo 0.57 5.05 -2.68", "Mo 1.47 2.48 -2.66", "Mo -2.03 4.93 -2.64", "Mo 2.37 -0.08 -2.66", "Mo -2.17 -2.65 -2.71", "Mo -1.12 2.33 -2.65", "Mo 3.28 -2.66 -2.63", "Mo -1.24 -5.23 -2.72"]}, "heaped": {"shape": "three-dimensional", "raised_atoms": 1, "distances_between_neighbours_ang": [3.1, 3.11, 3.2, 3.28, 3.87], "each_atom's_nearest_in_the_slab_ang": ["O 2.59, Mo 2.93", "O 2.48", "O 2.38, O 2.48", "O 3.87"], "heights_over_the_clean_slab's_highest_atom_but_H_ang": [1.36, 1.39, 1.55, 3.71], "largest_move_of_a_slab_atom_but_H_ang": 0.17, "bader_charge_e": 1.24, "atoms'_Hirshfeld_moments_muB": [0.0, 0.0, 0.0, 0.0], "moment_of_the_cell_muB": 0.0, "work_function_eV": 4.26, "binding_within_the_cluster_lifted_off_and_frozen_eV": 4.56, "binding_of_that_frozen_cluster_to_the_slab_eV": 6.12, "distance_to_its_periodic_image_ang": 6.9, "atoms_from_its_middle_ang": ["In 1.73 -1.14 -0.64", "In 0.55 1.92 -0.61", "In -2.29 -0.70 -0.45", "In 0.00 -0.08 1.70"], "nearest_slab_atoms_ang": ["O -0.53 -1.43 -1.88", "O -1.44 1.15 -1.87", "Mo 0.80 -2.34 -3.15", "Mo 1.59 2.95 -3.17", "Mo 2.50 0.39 -3.14", "Mo -2.94 0.41 -3.21", "Mo -1.01 2.81 -3.12", "Mo -0.11 0.23 -3.16", "Mo -2.03 -2.17 -3.20", "Mo 3.40 -2.17 -3.11", "O 3.05 3.76 -1.97"]}}, "lone_adatom": {"binding_against_the_free_atom_eV": {"r²SCAN+rVV10": 2.74, "RPBE": 2.04, "PBEsol": 2.72}, "in_r²SCAN+rVV10": {"each_atom's_nearest_in_the_slab_ang": ["O 2.48"], "heights_over_the_clean_slab's_highest_atom_but_H_ang": [1.46], "largest_move_of_a_slab_atom_but_H_ang": 0.12, "bader_charge_e": 0.47, "atoms'_Hirshfeld_moments_muB": [0.0], "moment_of_the_cell_muB": 0.0, "work_function_eV": 4.76}}, "free_atom's_unpaired_electrons": {"r²SCAN+rVV10": 1.0, "RPBE": 1.0, "PBEsol": 1.0}, "clean_slab_in_r²SCAN+rVV10": {"work_function_eV": 5.16}, "other_runs": "Those of the lone adatom, the clean slab and the other references are in this pair's record of two atoms, and each smaller cluster's in its own.", "run_times": ["relaxations with a learned potential, and not DFT, 5 runs (76 atoms): 1 to 15 s each on one shared H100.", "search for a cluster's structures on the learned potential PET-MAD-S v1.6.0 (76 atoms): 291 s on 8 vCPUs (Intel Xeon).", "search for a cluster's structures on the learned potential PET-OMat-S v1.0.0 (76 atoms): 742 s on 8 vCPUs (AMD EPYC).", "r²SCAN+rVV10 points of a first look at a cluster, in the DFT code, 9 runs (76 atoms): 10 to 15 s each on one H100.", "r²SCAN+rVV10 points of a first look at a cluster (first steps chosen on PET-MAD-S v1.6.0, corrected to them), in the DFT code, 6 runs (76 atoms): 18 to 25 s each on one H100.", "r²SCAN+rVV10 points of a first look at a cluster (first steps chosen on PET-OMat-S v1.0.0, corrected to them), in the DFT code (76 atoms): 18 s on one H100.", "r²SCAN+rVV10 points that relax a cluster (first steps chosen on PET-MAD-S v1.6.0, corrected to them), in the DFT code, 3 runs (76 atoms): 15 to 38 s each on one H100.", "r²SCAN+rVV10 points that relax a cluster, with the search for lower states, in the DFT code (76 atoms): 45 s on one H100.", "r²SCAN+rVV10 points that relax a cluster, with the search for lower states (first steps chosen on PET-MAD-S v1.6.0, corrected to them), in the DFT code, 2 runs (76 atoms): 54 to 56 s each on one H100.", "RPBE points that relax a cluster, with the search for lower states, in the DFT code (76 atoms): 31 s on one H100.", "PBEsol points that relax a cluster, with the search for lower states, in the DFT code (76 atoms): 26 s on one H100.", "r²SCAN+rVV10 single points of a cluster lifted off its slab, with the search for lower states, in the DFT code, 2 runs (4 atoms): 13 to 21 s each on one H100.", "RPBE points that relax a cluster, with the search for lower states (first steps chosen on PET-MAD-S v1.6.0, corrected to them), in the DFT code (76 atoms): 39 s on one H100.", "PBEsol points that relax a cluster, with the search for lower states (first steps chosen on PET-MAD-S v1.6.0, corrected to them), in the DFT code (76 atoms): 57 s on one H100."]}